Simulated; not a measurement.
{"reaction": "Co(tmeda)Cl2 + N2H4 → Co(NH2NH)(tmeda)Cl + HCl", "what": "Protolysis in the gas: the NH2NH of N2H4 takes the place of Cl on Co, and that leaves with its H.", "abbreviations": {"tmeda": "tetramethylethylenediamine, C6H16N2"}, "about": "One reaction of two uncharged molecules in the gas. The first is a precursor for atomic layer or chemical vapour deposition, a fragment of one or the product of its earlier exchanges, and the other a co-reactant, etchant, by-product or radical that it may meet. Such reactions run where doses overlap, and are only analogues of those on a surface. The reaction was listed by rule, so the same pair may react faster in another way, and its molecules may never have been made. Each is taken as a monomer, though some, such as BH3 and many of Al's, dimerise. Formulas show which atoms are joined, and no multiple bonds.", "method": {"program": "PySCF 2.15.1, in Gaussian basis sets with density fitting. Elements beyond Kr have scalar-relativistic core potentials, and lighter ones no relativity.", "search": "The learned potential OrbMol-v2 searched each molecule's shapes, conformers and spins. It sought the path from random guesses with the bonds half made, and by drawing the free molecules together, and followed each saddle down on both sides. Isomers of one complex are taken to interconvert freely.", "structures": "The lowest few forms of each molecule and the lowest path's saddles were relaxed in ωB97X-D3(BJ), in def2-TZVP with def2-SVP on C and H. So were that path's intermediates, and the reactants' complex and the deepest one where the potential binds them by over 34 kJ/mol, in one whole spin. That functional also gave the harmonic vibrations (by finite differences), the dipoles, the Mayer bond orders and the Hirshfeld charges, whose free atoms are spherical, spin-restricted Hartree–Fock ones.", "energies": "Single points on those structures in def2-TZVPD, with no counterpoise correction. ωB97M-V is the main method, and each molecule has the spin that is lowest in it. Open shells are unrestricted, and so is a singlet saddle, pair's complex or molecule with a partly filled d shell, where ωB97X-D3(BJ) finds that lower. Those states were tested for stability only in that functional, from which the others start. The d⁰ molecules of Cr, Ru and Os were tested too, unless a doubt says otherwise, but are taken as open shells only where all four functionals prefer that by 8 kJ/mol or more, since exact exchange favours it. Other singlet molecules are restricted and untested. r²SCAN has no exact exchange, and usually puts barriers too low. Spin–orbit coupling is left out, but for the levels of free O, OH and halogen atoms, which are from separate first-order PBE0 runs in our DFT code.", "thermal_terms": "Ideal gases at 1 bar, of rigid rotors with unscaled harmonic vibrations, each in one conformer. The entropy of modes under about 100 cm⁻¹ is damped by Grimme's formula. All the methods share these terms.", "rates": "Transition-state theory from the free reactants over each saddle, with Eckart's tunnelling. That is in series with their meeting, as hard spheres 5 Å across, and with the products' parting, by detailed balance with such a meeting (or for a single product, with its falling apart at kT/h). They're forward rates, in the limit of high pressure, with any complex in a steady state. An error of 10 kJ/mol changes one eightfold at 300 °C. The shared entropies' error can be tenfold too, and isn't in the spread."}, "known_errors": ["Against measurements on small molecules, ωB97M-V missed three of our five marks. Its reaction enthalpies are off by 7 kJ/mol on average (8%) in 27 cases with no transition metal, which passed, and by 20 (24%) in 14 with one, which missed. Its 16 rates of abstraction are off threefold on average, which passed. Its 12 other rates are off twentyfold, and their changes between like cases by 106%, which missed. The worst are its only two of transition metals: Ti(NMe2)4 with NH3 is ten million times too slow, for no known reason, and Fe(CO)4 with H2, which changes spin, 20,000 times too fast. Its 20 activation energies are off by 7 kJ/mol (42%), which missed. In that order CCSD(T), which lacks that Ti case, is off by 6%, 16%, elevenfold, eightfold and 21%. Four more cases have no calculated rate. Nearly all the rates are of silanes and germanes, and none is of Mo, W, Ru, Rh or Ir, nor of an exchange between centres, a silylation, an addition to an oxo or a transfer of O.", "In 47 random cases with a rate, most of them small, a separate search from other random starts gave one over ten times higher in 1 (2%), by 300,000 times, and over ten times lower in 2.", "DFT refines only the potential's lowest saddle for a stage, unless that fails. "], "molecules": {"Co(tmeda)Cl2": {"spin": "quartet", "reacting_bonds": ["Co–Cl 2.21 Å, order 0.85"], "charges_e": ["Co +0.26"], "dipole_D": 8.75, "symmetry_number": 2}, "N2H4": {"spin": "singlet", "reacting_bonds": ["H–N 1.02 Å, order 0.99"], "dipole_D": 2.04, "symmetry_number": 2}, "Co(NH2NH)(tmeda)Cl": {"spin": "quartet", "other_spins_over_it_kJ_mol": {"doublet": {"ωB97M-V": 32.6, "PW6B95-D3(BJ)": 28.7, "PBE0-D3(BJ)": 43.0, "r²SCAN-D4": 11.9}}, "reacting_bonds": ["Co–N 1.87 Å, order 0.84; summed over that group's 2 donor atoms, 0.87"], "charges_e": ["Co +0.25"], "dipole_D": 6.5, "symmetry_number": 1}, "HCl": {"spin": "singlet", "reacting_bonds": ["H–Cl 1.28 Å, order 0.99"], "dipole_D": 1.26, "symmetry_number": 1}}, "reaction_enthalpy_at_298_K_kJ_mol": {"ωB97M-V": 124.3, "PW6B95-D3(BJ)": 125.7, "PBE0-D3(BJ)": 125.2, "r²SCAN-D4": 112.0, "range": "13.7 kJ/mol, 11% of their mean size", "signs": "agree"}, "of_which_zero_point_kJ_mol": -14.8, "reaction_entropy_at_298_K_J_mol_K": -16.0, "ωB97M-V_reaction_free_energy_at_1_bar_kJ_mol": {"100 °C": 130.4, "200 °C": 131.8, "300 °C": 133.0, "400 °C": 134.0}, "paths": [{"whole_spin": "quartet", "tries": 72, "path": "The lowest found. A lower one may exist.", "stages": [{"no_barrier": "On the potential the free products can fall together into the reactants' complex with no barrier. ωB97X-D3(BJ) single points at 20 places on that approach, from +4 to -220 kJ/mol over those molecules in their lowest spins, show none over 4 kJ/mol, though one between two of them wouldn't show, and that functional and basis tend to bind more than ωB97M-V does."}], "lowest_complexes_found": [{"what": "the reactants' complex", "enthalpy_over_the_free_reactants_at_298_K_kJ_mol": {"ωB97M-V": -73.6, "PW6B95-D3(BJ)": -69.3, "PBE0-D3(BJ)": -67.4, "r²SCAN-D4": -66.8, "range": "6.8 kJ/mol, 10% of their mean size", "signs": "agree"}, "entropy_at_298_K_J_mol_K": -171.7, "parting": ["Co–Cl 2.31 Å, order 0.71", "H–N 1.02 Å, order 0.97"], "forming": ["Co–N 2.17 Å, order 0.41", "H–Cl 2.45 Å, order 0.07"], "charge_on_the_first_reactants_atoms_e": -0.16, "spin_on_them": 2.94}]}], "rates": {"no_saddle": "The methods enter only by the reaction's free energy, so their agreement says nothing of the rate's error.", "°C": [100, 200, 300, 400], "log10_rate_constant_cm3_per_molecule_and_s": {"ωB97M-V": [-27.7, -23.9, -21.4, -19.7], "PW6B95-D3(BJ)": [-27.9, -24.1, -21.6, -19.8], "PBE0-D3(BJ)": [-27.8, -24.0, -21.5, -19.7], "r²SCAN-D4": [-25.9, -22.5, -20.3, -18.7], "range": [2.0, 1.6, 1.3, 1.1]}, "ωB97M-V_log10_chance_per_collision": [-18.3, -14.6, -12.1, -10.4], "ωB97M-V_limited_at_300_°C_by": "the products' parting, so this is only a ceiling, and the need to line up can make the real rate far lower"}, "run_times": ["search over shapes, conformers and spins, with the learned potential OrbMol-v2, 2 runs (27 to 31 atoms): 89 to 196 s each on 16 vCPUs (AMD EPYC, Intel Xeon).", "ωB97X-D3(BJ) relaxations and vibrations, and single points in four functionals, in PySCF, 2 runs (27 to 31 atoms): 9,839 to 16,228 s each on 16 vCPUs (AMD EPYC, Intel Xeon).", "search over shapes, conformers and spins, with the learned potential OrbMol-v2, 2 runs (2 to 6 atoms): 10 to 16 s each on 4 vCPUs (AMD EPYC).", "ωB97X-D3(BJ) relaxations and vibrations, and single points in four functionals, in PySCF, 2 runs (2 to 6 atoms): 8 to 35 s each on 4 vCPUs (AMD EPYC).", "search for a reaction's path, with the learned potential OrbMol-v2 (33 atoms): 1,100 s on 16 vCPUs (Intel Xeon).", "ωB97X-D3(BJ) single points along a path, in PySCF (33 atoms): 7,039 s on 16 vCPUs (AMD EPYC).", "ωB97X-D3(BJ) relaxation of a complex, its vibrations, and single points in four functionals, in PySCF (33 atoms): 16,893 s on 16 vCPUs (AMD EPYC)."]}